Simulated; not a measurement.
{"formula": "Mg2ScO2(BO3)", "space_group": "Pbam", "property": "effective masses", "method": {"name": "r²SCAN without spin–orbit coupling or phonons, as the bare bands' conductivity masses, averaged over each edge's carriers at 300 K", "program": "The DFT code and BoltzTraP2 26.3.1", "known_error": "We have no test on bands as narrow as its holes', whose masses depend strongly on the functional, and whose real carriers often hop as small polarons, while in our tests the electrons' masses of 12 semiconductors were 8% off HSE06's."}, "notes": ["A carrier's mass is the harmonic mean over directions.", "The distance to the next band is the least at one k-point, among the states within 0.1 eV of the edge.", "Coordinates of k are in the reciprocal axes of the conventional cell.", "The remaining notes are on the crystal's structure and ground state.", "The gap in r²SCAN is typically 20 to 30% too narrow, by our tests."], "structure": {"cell": {"a": 9.385, "b": 12.423, "c": 3.089}, "sites": [["Mg", "2a", 0, 0, 0], ["Mg", "2d", 0, 0.5, 0.5], ["Mg", "4g", 0.0048, 0.283, 0], ["Sc", "4h", 0.2379, 0.1184, 0.5], ["B", "4h", 0.2215, 0.8603, 0.5], ["O", "4g", 0.1026, 0.1431, 0], ["O", "4g", 0.1125, 0.5772, 0], ["O", "4h", 0.1312, 0.356, 0.5], ["O", "4h", 0.1437, 0.7651, 0.5], ["O", "4h", 0.148, 0.957, 0.5]], "relaxed_in": "r²SCAN", "starting_structure": "a guess, made by putting other elements into another crystal's structure, and relaxing or resizing it with learned potentials"}, "values": {"electron_mass_mₑ": 1.8, "electron_masses_by_direction_mₑ": {"along c": 0.7, "along b": 8.0, "along a": 8.3}, "electron_density_of_states_mass_mₑ": 2.7, "effective_density_of_conduction_states_at_300_K_per_cm3": 1.1e+20, "conduction_bottom_at": "Γ", "distance_to_the_next_conduction_band_eV": 0.0, "hole_mass_mₑ": 3.3, "hole_masses_by_direction_mₑ": {"along a": 1.5, "along c": 5.2, "along b": 18}, "hole_density_of_states_mass_mₑ": 6.0, "effective_density_of_valence_states_at_300_K_per_cm3": 3.6e+20, "valence_top_at": "near k = (0, 0, 0.08)", "distance_to_the_next_valence_band_eV": 0.0}, "ground_state": {"method": "r²SCAN", "program": "dft", "energy_above_hull_meV_per_atom": 1, "magnetic_order": "none"}, "notes_on_the_results": {"notes": ["The valence band comes within 0.02 eV of its top at Γ too."]}, "run_times": {"this_property": ["r²SCAN single point with band energies, 5 runs (36 atoms, 24 k-points): from 10 s (bands at 40 k-points) to 51 s (bands at 320 k-points) on 16 vCPUs (AMD EPYC), summing to 2.8 min.", "r²SCAN single point with band energies (36 atoms, 24 k-points, bands at 1 k-point): 15 s on 4 vCPUs (AMD EPYC).", "BoltzTraP2, band interpolation and Boltzmann transport (36 atoms, 15 bands, 445 irreducible k-points): 6 s on 4 vCPUs (AMD EPYC).", "Together these used 46 vCPU-minutes."]}}